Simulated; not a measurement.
{"formula": "YIr2Si", "space_group": "I4_1/amd", "property": "plasma frequency and Fermi velocity", "method": {"name": "r²SCAN", "program": "The DFT code and BoltzTraP2 26.3.1", "known_error": "In our tests on 28 metals, its plasma frequencies missed the measured ones by 13% in the median and were mostly too high, most of all in the magnets Fe and FeSn, at 1.7 and 2.6 times the measured."}, "notes": ["BoltzTraP2 interpolated the bands from 198 irreducible k-points. The sums over the Fermi surface are at 300 K, without spin–orbit coupling. The plasma frequency is Drude's, unscreened. All electrons are taken to have one mean free path λ, which isn't calculated. Correlations that make electrons heavier are left out."], "caution": "The crystal's structure or ground state is in some doubt; see the notes after the results.", "values": {"plasma_frequency_eV": 2.51, "rms_fermi_velocity_1e5_m_per_s": 3.64, "resistivity_times_mean_free_path_1e-16_ohm_m2": 29.5, "lowest_plasma_frequency_eV": 2.13, "highest_plasma_frequency_eV": 2.68, "resistivity_times_mean_free_path_along_best_axis_1e-16_ohm_m2": 26.3, "resistivity_times_mean_free_path_along_worst_axis_1e-16_ohm_m2": 39.0}, "structure": {"origin_choice": 2, "cell": {"a": 4.059, "c": 34.585}, "sites": [["Y", "8e", 0, 0.25, 0.0502], ["Ir", "4a", 0, 0.75, 0.125], ["Ir", "4b", 0, 0.25, 0.375], ["Ir", "8e", 0, 0.25, 0.2291], ["Si", "8e", 0, 0.25, 0.1619]], "relaxed_in": "r²SCAN", "starting_structure": "a guess, made by putting other elements into another crystal's structure, and relaxing or resizing it with learned potentials"}, "ground_state": {"method": "r²SCAN", "program": "dft", "energy_above_hull_meV_per_atom": 0, "magnetic_order": "none"}, "notes_on_the_results": {"notes": ["The plasma frequency is 2.68 eV in the ab plane and 2.13 along c, with a root mean square of 2.51. On their own k-mesh, these sums have 0.32 states per eV and atom at the Fermi level.", "The resistivity times λ is 26.3 × 10⁻¹⁶ Ω m² in the ab plane and 39.0 along c, with a harmonic mean of 29.5.", "The remaining notes are on the crystal's structure and ground state.", "Learned potentials relaxed some other structures of this formula and put them higher, and DFT didn't calculate them, so one may still be lower."]}, "run_times": {"this_property": ["r²SCAN single point with band energies, 5 runs (16 atoms, 200 k-points): from 9 s (bands at 35 k-points) to 42 s (bands at 320 k-points) on 16 vCPUs (AMD EPYC), summing to 2.1 min.", "BoltzTraP2, band interpolation and Boltzmann transport, 3 runs (16 atoms, 9 bands): from 4 s (35 irreducible k-points) to 4 s (198 irreducible k-points) on 4 vCPUs (AMD EPYC), summing to 12 s.", "Together these used 34 vCPU-minutes."]}}